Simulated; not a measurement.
{"property": "nucleation of a metal on a surface: a small cluster, flat against heaped", "metal": "Mg", "atoms": 6, "substrate": "Rh(111)", "series": ["Mg clusters on Rh(111), by the number of atoms", "Clusters of 6 atoms on Rh(111), by the metal", "Clusters of 6 Mg atoms, by the substrate"], "slab": "The slab was cut from the bulk crystal, and its lowest 32 atoms are held. Its cell has 64 atoms.", "method": "Plane-wave PAW DFT, with a dipole correction, a 3×3 k-mesh and 0.15 eV of Gaussian smearing, from which the energies are extrapolated to none. PBEsol (cutoff 420 eV) chose the structures. r²SCAN+rVV10 (450 eV) and RPBE (420 eV) relaxed those again wherever they give a value, with no wider search. Each of these has its own lattice constant. In the DFT code each final energy had a search for lower electronic states with collinear spins, which doesn't try every magnetic order. There is no spin–orbit, zero-point or thermal term, and no vibrations were calculated. The free atom is in each method's lowest state, which needn't be the real atom's.", "search": "The learned potentials PET-MAD-S v1.6.0 and PET-OMat-S v1.0.0 (with D3) relaxed 220 random, grown and altered starts, and any that split or came within 4.3 Å of its periodic image was dropped. PBEsol at 420 eV on a 2×2 k-mesh shifted off Γ began to relax 13 of their low structures, and went on with 5, of which 3 had the full settings. A potential also chose some of the relaxations' steps, but every structure here ends on DFT's own forces (at most 0.06 eV/Å, or 0.08 in the other relaxed methods).", "definitions": "A cluster is heaped if an atom sits on top of others, or stands over 1.2 Å above one and clearly further from the slab, so an upright one counts. Any other is called flat, and can be tilted, puckered or even three-dimensional. Either may be a saddle. One under which a bond of the slab has parted counts apart, as reacted. Reactions, alloying and defects weren't searched for. But for their difference, the energies are of the lower of flat and heaped, and a positive binding is a gain.", "known_errors": "This method missed our own marks against measurements. In r²SCAN+rVV10, dimers' binding on metals had a median error of 47% (0.09 eV; always guessing the measured median gives 34%), too strong in 6 of 14, with the right sign in 10 of 11 changes over 0.1 eV. Lone atoms' binding, nearly all on metals, had a median error of 26% (0.53 eV; always guessing the measured median gives 15%), too strong in 21 of 26, with the right sign in 48 of 62 changes over 0.1 eV. Whether the flat cluster of six is the lower gave the observed wetting in 50 of 59 pairs, and wrongly said 'wets' in 9 and 'does not wet' in 0, while guessing that metals alone are wetted gets 50. No nitride, silica or passivated face was among these. A search of twice the effort from another seed, on 25 random pairs of this sort, ended over 0.1 eV lower for 8 of 129 structures and as much higher for 1 (by at most 1.2 eV, or 11% of that one's binding against free atoms). It found 6 forms that the first hadn't, and missed 3. With a denser mesh (and a metal one layer thicker) or a wider sheet, the binding per atom of 12 clusters of four against free atoms moved by at most 0.09 eV (2%). Heaped less flat moved by at most 0.11 eV (10% of its mean size), but for one case whose new search missed the lowest heap, by 2.0 eV.", "doubts": ["Some of these results are doubtful; see the notes after them."], "energies_eV": {"heaped less flat, for the whole cluster (positive if flat is lower)": {"PBEsol": 1.3, "r²SCAN+rVV10": 1.4, "RPBE": 1.08}, "binding per atom, against lone adatoms": {"PBEsol": -0.08, "r²SCAN+rVV10": -0.05, "RPBE": 0.0}, "binding of the last atom, against a lone adatom": {"PBEsol": -0.11, "r²SCAN+rVV10": -0.07, "RPBE": 0.0}, "energy per atom over the bulk metal": {"PBEsol": -0.94, "r²SCAN+rVV10": -0.96, "RPBE": -0.74}, "binding per atom, against free atoms": {"PBEsol": 2.65, "r²SCAN+rVV10": 2.78, "RPBE": 2.07}, "binding against two clusters, of 4 and 2 atoms": {"PBEsol": -0.1, "r²SCAN+rVV10": -0.07, "RPBE": 0.03}, "binding against two clusters, of 3 and 3 atoms": {"PBEsol": -0.21, "r²SCAN+rVV10": -0.21, "RPBE": -0.1}}, "agreement_on_the_sign": {"heaped less flat, for the whole cluster (positive if flat is lower)": "all 3 methods agree", "binding per atom, against lone adatoms": "too close to tell, as a value is within 0.04 eV of zero"}, "structures_in_PBEsol": {"surface_cell_ang": [[10.69, 0.0], [5.35, 9.26]], "flat": {"shape": "planar", "raised_atoms": 0, "distances_between_neighbours_ang": [3.03, 3.03, 3.03, 3.03, 3.03, 3.03, 3.16, 3.16, 3.16], "each_atom's_nearest_in_the_slab_ang": ["Rh 2.60, Rh 2.60, Rh 2.79", "Rh 2.60, Rh 2.60, Rh 2.79", "Rh 2.48, Rh 2.73, Rh 2.73", "Rh 2.48, Rh 2.73, Rh 2.73", "Rh 2.60, Rh 2.60, Rh 2.79", "Rh 2.48, Rh 2.73, Rh 2.73"], "heights_over_the_clean_slab's_highest_atom_but_H_ang": [2.22, 2.22, 2.13, 2.13, 2.22, 2.13], "largest_move_of_a_slab_atom_but_H_ang": 0.11, "bader_charge_e": 6.21, "atoms'_Hirshfeld_moments_muB": [0.0, 0.0, 0.0, 0.0, 0.0, 0.0], "moment_of_the_cell_muB": 0.0, "work_function_eV": 3.52, "binding_within_the_cluster_lifted_off_and_frozen_eV": 2.17, "binding_of_that_frozen_cluster_to_the_slab_eV": 13.74, "distance_to_its_periodic_image_ang": 4.6, "atoms_from_its_middle_ang": ["Mg 1.58 -0.91 0.04", "Mg -1.58 -0.91 0.05", "Mg 0.00 -3.50 -0.04", "Mg -3.03 1.75 -0.04", "Mg 0.00 1.83 0.04", "Mg 3.03 1.75 -0.05"], "nearest_slab_atoms_ang": ["Rh 4.05 2.34 -2.22", "Rh 0.00 -4.68 -2.22", "Rh -4.05 2.34 -2.22", "Rh -1.35 2.34 -2.12", "Rh -1.35 -2.34 -2.12", "Rh 1.35 -2.34 -2.12", "Rh 2.71 0.00 -2.12", "Rh -2.71 0.00 -2.12", "Rh 1.35 2.34 -2.12", "Rh 0.00 0.00 -2.07"]}, "heaped": {"shape": "three-dimensional", "raised_atoms": 1, "distances_between_neighbours_ang": [2.97, 2.97, 3.03, 3.03, 3.14, 3.18, 3.18, 3.2, 3.2, 3.51], "each_atom's_nearest_in_the_slab_ang": ["Rh 2.55, Rh 2.63, Rh 2.82", "Rh 2.55, Rh 2.63, Rh 2.82", "Rh 4.26", "Rh 2.55, Rh 2.70, Rh 2.73", "Rh 2.57, Rh 2.57, Rh 2.70", "Rh 2.55, Rh 2.70, Rh 2.73"], "heights_over_the_clean_slab's_highest_atom_but_H_ang": [2.18, 2.18, 4.1, 2.18, 2.13, 2.18], "largest_move_of_a_slab_atom_but_H_ang": 0.13, "bader_charge_e": 4.96, "atoms'_Hirshfeld_moments_muB": [0.0, 0.0, 0.0, 0.0, 0.0, 0.0], "moment_of_the_cell_muB": 0.0, "work_function_eV": 3.42, "binding_within_the_cluster_lifted_off_and_frozen_eV": 2.59, "binding_of_that_frozen_cluster_to_the_slab_eV": 12.02, "distance_to_its_periodic_image_ang": 5.1, "atoms_from_its_middle_ang": ["Mg 1.76 0.86 -0.31", "Mg -1.75 0.86 -0.31", "Mg 0.00 -0.58 1.61", "Mg 1.57 -2.33 -0.31", "Mg 0.00 3.52 -0.36", "Mg -1.57 -2.33 -0.31"], "nearest_slab_atoms_ang": ["Rh 2.72 1.73 -2.50", "Rh -2.72 1.73 -2.50", "Rh 2.71 -2.95 -2.50", "Rh -2.71 -2.95 -2.50", "Rh 1.38 4.03 -2.47", "Rh -1.38 4.03 -2.47", "Rh 1.35 -0.64 -2.44", "Rh -1.35 -0.64 -2.44", "Rh 0.00 -2.94 -2.42", "Rh 0.00 1.69 -2.36"]}}, "lone_adatom": {"binding_against_the_free_atom_eV": {"PBEsol": 2.74, "r²SCAN+rVV10": 2.83, "RPBE": 2.08}, "in_PBEsol": {"each_atom's_nearest_in_the_slab_ang": ["Rh 2.58, Rh 2.58, Rh 2.58"], "heights_over_the_clean_slab's_highest_atom_but_H_ang": [2.04], "largest_move_of_a_slab_atom_but_H_ang": 0.05, "bader_charge_e": 1.24, "atoms'_Hirshfeld_moments_muB": [0.0], "moment_of_the_cell_muB": 0.0, "work_function_eV": 4.27}}, "free_atom's_unpaired_electrons": {"PBEsol": 0.0, "r²SCAN+rVV10": 0.0, "RPBE": 0.0}, "bulk_metal_cohesive_energy_eV": {"PBEsol": 1.72, "r²SCAN+rVV10": 1.82, "RPBE": 1.33}, "clean_slab_in_PBEsol": {"work_function_eV": 5.29}, "other_runs": "Those of the lone adatom, the clean slab and the other references are in this pair's record of two atoms, and each smaller cluster's in its own.", "notes_on_the_results": {"doubts": ["With 6 Mg a learned potential gave a lower structure that came too near its periodic image, such as an endless chain, so a larger cell may hold a lower and longer shape.", "The program questioned the state or energy of the flat cluster of 5 in r²SCAN+rVV10 (unconfirmed_state), the flat cluster of 5 in RPBE (unconfirmed_nonmagnetic_state), the flat cluster in r²SCAN+rVV10 (unconfirmed_state), the flat cluster in RPBE (unconfirmed_nonmagnetic_state) and the heaped cluster in r²SCAN+rVV10 (unconfirmed_state).", "The clean slab is magnetic in r²SCAN+rVV10, which may be an artefact, and the energies there include whatever of that magnetism the metal quenches."]}, "run_times": ["search for a cluster's structures on the learned potential PET-MAD-S v1.6.0 (70 atoms): 661 s on 8 vCPUs (AMD EPYC).", "search for a cluster's structures on the learned potential PET-OMat-S v1.0.0 (70 atoms): 438 s on 8 vCPUs (AMD EPYC).", "PBEsol points of a first look at a cluster (first steps chosen on PET-MAD-S v1.6.0, corrected to them), in the DFT code, 4 runs (70 atoms): 16 to 28 s each on one H100.", "PBEsol points of a first look at a cluster (first steps chosen on PET-OMat-S v1.0.0, corrected to them), in the DFT code, 9 runs (70 atoms): 15 to 27 s each on one H100.", "PBEsol points that relax a cluster, with the search for lower states (first steps chosen on PET-MAD-S v1.6.0, corrected to them), in the DFT code, 2 runs (70 atoms): 28 to 31 s each on one H100.", "PBEsol points that relax a cluster, with the search for lower states (first steps chosen on PET-OMat-S v1.0.0, corrected to them), in the DFT code (70 atoms): 29 s on one H100.", "r²SCAN+rVV10 points that relax a cluster, with the search for lower states (first steps chosen on PET-MAD-S v1.6.0, corrected to them), in the DFT code (70 atoms): 96 s on one H100.", "RPBE points that relax a cluster, with the search for lower states (first steps chosen on PET-MAD-S v1.6.0, corrected to them), in the DFT code (70 atoms): 43 s on one H100.", "PBEsol single points of a cluster lifted off its slab, with the search for lower states, in the DFT code, 2 runs (6 atoms): 8 to 9 s each on one H100.", "r²SCAN+rVV10 points that relax a cluster, with the search for lower states (first steps chosen on PET-OMat-S v1.0.0, corrected to them), in the DFT code (70 atoms): 100 s on one H100.", "RPBE points that relax a cluster, with the search for lower states (first steps chosen on PET-OMat-S v1.0.0, corrected to them), in the DFT code (70 atoms): 29 s on one H100."]}